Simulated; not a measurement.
{"formula": "Sr3CdPdO6", "space_group": "R-3c", "property": "Bader charges", "method": {"name": "r²SCAN, with Bader's analysis of the density", "program": "our DFT code", "known_error": "In our tests on over 100 crystals, our DFT code's and VASP's mean charges of an element differed by 0.01 e in the median, and by about 0.3 e at most, in perchlorates, where our DFT code's match a calculation with all the electrons."}, "notes": ["A Bader charge is not an oxidation state: in a salt it's usually smaller, and in an alloy it also counts how the atoms share the space.", "Our own script averages the atoms' charges, and gives any maximum of the density on a bond between two like atoms of a non-metal or metalloid to those atoms.", "The remaining notes are on the crystal's structure and ground state.", "The gap of an oxide of Zn, Cd, In or tetravalent Sn in r²SCAN is often half the real one."], "values": {"mean_charges_e": {"Sr": 1.6, "Cd": 1.19, "Pd": 1.37, "O": -1.22}, "mean_basin_volumes_Å3": {"Sr": 16.1, "Cd": 15.8, "Pd": 10.5, "O": 13.4}}, "structure": {"cell": {"a": 9.637, "c": 11.576}, "sites": [["Sr", "18e", 0.3649, 0, 0.25], ["Cd", "6a", 0, 0, 0.25], ["Pd", "6b", 0, 0, 0], ["O", "36f", 0.0227, 0.1788, 0.395]], "relaxed_in": "r²SCAN", "starting_structure": "a guess, made by putting other elements into another crystal's structure, and relaxing or resizing it with learned potentials"}, "ground_state": {"method": "r²SCAN", "program": "our DFT code", "energy_above_hull_meV_per_atom": 0, "magnetic_order": "none"}, "run_times": {"this_property": ["Our DFT code, r²SCAN single point with Bader charges (22 atoms, 128 k-points): 67 s on 4 vCPUs (Intel Xeon)."]}}